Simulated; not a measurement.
{"formula": "Ba11GaSb9", "space_group": "Iba2", "property": "Bader charges", "method": {"name": "r²SCAN+rVV10, with Bader's analysis of the density", "program": "our DFT code", "known_error": "In our tests on over 100 crystals, our DFT code's and VASP's mean charges of an element differed by 0.01 e in the median, and by about 0.3 e at most, in perchlorates, where our DFT code's match a calculation with all the electrons."}, "notes": ["Sites are numbered by element in the order of the structure's list, and are given only where an element's atoms differ by 0.05 e or more.", "A Bader charge is not an oxidation state: in a salt it's usually smaller, and in an alloy it also counts how the atoms share the space.", "Our own script averages the atoms' charges, and gives any maximum of the density on a bond between two like atoms of a non-metal or metalloid to those atoms.", "The values leave out spin–orbit coupling.", "The remaining notes are on the crystal's structure and ground state.", "Without spin–orbit coupling, a narrow gap in r²SCAN+rVV10 of a compound of Sb, Te, Hg or Tl can be too wide as well as too narrow."], "values": {"mean_charges_e": {"Ba": 1.26, "Ga": 0.09, "Sb": -1.55}, "charges_of_unlike_sites_e": {"Ba1": 1.24, "Ba2": 1.23, "Ba3": 1.26, "Ba4": 1.27, "Ba5": 1.28, "Ba6": 1.27, "Sb1": -1.82, "Sb2": -1.3, "Sb3": -1.5, "Sb4": -1.44, "Sb5": -1.81}, "mean_basin_volumes_Å3": {"Ba": 30.6, "Ga": 23.3, "Sb": 50.8}}, "structure": {"cell": {"a": 13.005, "b": 13.614, "c": 18.451}, "sites": [["Ba", "4a", 0, 0, 0], ["Ba", "8c", 0.0717, 0.2753, 0.0272], ["Ba", "8c", 0.0955, 0.2688, 0.3411], ["Ba", "8c", 0.1531, 0.168, 0.6841], ["Ba", "8c", 0.1858, 0.4389, 0.8169], ["Ba", "8c", 0.1845, 0.4463, 0.5586], ["Ga", "4a", 0, 0, 0.2879], ["Sb", "4b", 0, 0.5, 0.4348], ["Sb", "8c", 0.0327, 0.4001, 0.1882], ["Sb", "8c", 0.1193, 0.1062, 0.1853], ["Sb", "8c", 0.1357, 0.1292, 0.8682], ["Sb", "8c", 0.1808, 0.1796, 0.5019]], "relaxed_in": "r²SCAN+rVV10", "starting_structure": "a guess, made by putting other elements into a known structure and scaling its cell"}, "ground_state": {"method": "r²SCAN+rVV10", "program": "our DFT code", "energy_above_hull_meV_per_atom": 7, "magnetic_order": "none"}, "run_times": {"this_property": ["Our DFT code, r²SCAN+rVV10 single point with Bader charges (42 atoms, 3×3×3 k-mesh): 1.9 min on 16 vCPUs (Intel Xeon)."]}}